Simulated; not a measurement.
{"property": "how strain changes a point defect's energies", "host": "zinc-blende GaAs", "formula": "GaAs", "defect": "Cu on a site of Ga", "symbol": "Cu_Ga", "method": "Plane-wave PAW DFT, in a supercell of 256 sites with one k-point away from Γ, Gaussian smearing of 0.01 eV and no symmetry, at 0 K and without vibrations, dispersion or spin–orbit coupling. Each charge starts from its own lowest site, structure and spin, which a search of many sites, rebonded shapes and random moves had found in r²SCAN and HSE06, without strain and with an older build. HSE06 relaxed the atoms to 0.005 eV/Å without strain, and to 0.01 at each strain of the series. DD-r²SCAN and r²SCAN each moved the atoms again, without strain. Each method has its own lattice and elastic constants, and its cutoff's middle is 390 eV in HSE06, 450 eV in DD-r²SCAN and 450 eV in r²SCAN. DD-r²SCAN is a dielectric-dependent global hybrid on r²SCAN, whose 8.6% of exact exchange is the inverse of r²SCAN's optical permittivity. G₀W₀ gives only the slope of the host's gap, on r²SCAN's orbitals and lattice and among 6×6×6 k-points, and warned that its gap or screening isn't converged. Each relaxed cell was searched for lower electronic states, with an open shell's net spin held. A strained one starts from the unstrained structure and magnetic order, so another form may come lower under strain. Dipoles come from the stress less the perfect supercell's, averaged over the defect's own symmetry. Charged formation energies have Kumagai and Oba's correction, with r²SCAN's static permittivity and its slope in the strain. Their dipoles take the band edge's own slope, in place of the program's estimated offset.", "known_error": "Against measurements, and as a share of their mean size, HSE06 missed the volumes of 12 dopants in Si, Ge, GaAs and diamond by 20% on average, the pressure shifts of 16 levels in Si, Ge, GaAs and InP by 19%, and the traceless dipoles of 6 defects in Si and diamond by 26%, with every clear sign right. Most of those levels' shifts are largely the band's own. No other host was checked, and so no oxide or nitride.", "definitions": "Strain and stress are positive in tension. The conventional cell's a lies along x and its b in the plane of x and y, and tensors are listed as xx, yy, zz, yz, xz and xy. The elastic dipole is minus the formation energy's slope in the strain, with the atoms' chemical potentials fixed. The relaxation volume is that energy's slope in the pressure, where 1 Å³ is 6.24 meV/GPa. It's the crystal's change of volume at a fixed number of sites. An atom's listed neighbours are only its nearest, and may leave out bonds that are over about a tenth longer. A charged defect's values depend on where its electrons go, and have the Fermi level tied to the valence band's top unless they name the conduction band. Where a strain splits either edge, dipoles and slopes take its mean, while the series takes the highest valence state and the lowest conduction one. Under biaxial strain the crystal is a film on the named plane with a free face, and under uniaxial stress a bar along the named direction with free sides, both by linear elasticity. Planes or directions that are alike in HSE06 are listed apart where another method tells them apart. They may be alike only by chance. Otherwise that method's state has less symmetry, or a slight distortion was averaged away in HSE06, and then which of them is singled out is arbitrary. Slopes are for the printed orientation under each equivalent plane or direction. The series takes at each sign the one that lowers the energy most, as if the defect could turn. Each charge is oriented and turned by itself, so the difference of two charges' printed slopes needn't be a level's.", "notes": ["In DD-r²SCAN and r²SCAN the dipole of the charge 0 has other axes than in HSE06, so that state has turned or taken another distortion.", "At a biaxial strain of -1% in HSE06, the charge 0 may have changed its form, as its energy is 27 meV lower than the stresses account for."], "host_crystal": {"space_group": "F-43m", "a_b_c_Å": {"DD-r²SCAN": [5.658, 5.658, 5.658], "r²SCAN": [5.668, 5.668, 5.668]}, "volume_per_atom_Å3": {"DD-r²SCAN": 22.64, "r²SCAN": 22.76}, "bulk_modulus_GPa": {"DD-r²SCAN": 75, "r²SCAN": 72}, "band_gap_eV": {"DD-r²SCAN": 1.4, "r²SCAN": 0.96}, "gap_under_pressure_meV_per_GPa": {"DD-r²SCAN": 113.9, "r²SCAN": 110.7, "G₀W₀": 123.9}}, "states": [{"charge": 0, "net_spin_μB": 2, "elastic_dipole_eV": {"DD-r²SCAN": [-1.5, -1.5, -3.9, 0.0, 0.0, 3.3], "r²SCAN": [-2.6, -0.8, -3.9, 0.0, 0.0, 2.9]}, "relaxation_volume_Å3": {"DD-r²SCAN": -5.0, "r²SCAN": -5.4}}, {"charge": -1, "net_spin_μB": 1, "elastic_dipole_eV": {"DD-r²SCAN": [-0.7, -5.5, -0.7, 0.0, 0.0, 0.0], "r²SCAN": [-1.0, -5.4, -1.0, 0.0, 0.0, 0.0]}, "relaxation_volume_Å3": {"DD-r²SCAN": -4.9, "r²SCAN": -5.4}, "relaxation_volume_with_the_Fermi_level_at_the_conduction_band_Å3": {"DD-r²SCAN": -23.2, "r²SCAN": -23.2}}, {"charge": -2, "net_spin_μB": 0, "elastic_dipole_eV": {"DD-r²SCAN": [-1.8, -1.8, -1.8, 0.0, 0.0, 0.0], "r²SCAN": [-1.9, -1.9, -1.9, 0.0, 0.0, 0.0]}, "relaxation_volume_Å3": {"DD-r²SCAN": -3.8, "r²SCAN": -4.3}, "relaxation_volume_with_the_Fermi_level_at_the_conduction_band_Å3": {"DD-r²SCAN": -40.3, "r²SCAN": -39.8}}], "levels": [{"transition": "(0/-1)", "above_the_valence_band_eV": {"DD-r²SCAN": 0.22, "r²SCAN": 0.13}, "growth_of_its_distance_from_the_valence_band_meV_per_GPa": {"DD-r²SCAN": 0, "r²SCAN": 0}, "growth_of_its_distance_from_the_conduction_band_meV_per_GPa": {"DD-r²SCAN": 114, "r²SCAN": 111}}, {"transition": "(-1/-2)", "above_the_valence_band_eV": {"DD-r²SCAN": 0.57, "r²SCAN": 0.42}, "growth_of_its_distance_from_the_valence_band_meV_per_GPa": {"DD-r²SCAN": 7, "r²SCAN": 7}, "growth_of_its_distance_from_the_conduction_band_meV_per_GPa": {"DD-r²SCAN": 107, "r²SCAN": 104}}], "agreement_of_the_methods": "Each of the defect's volumes and slopes has 3 methods. Of the 23 that aren't close to zero, they differ on the sign of 3 (the biaxial slope for the charge 0 on (0 0 1), the uniaxial slope for the charge 0 on [0 1 1] and the uniaxial slope for the charge 0 on [1 0 1]), and their range is a median 22% of the largest size. They agree on the order of the charges' volumes.", "run_times": ["HSE06 relaxation and search for lower states of the perfect supercell, in the DFT code (256 atoms): 90 s on one H200.", "HSE06 relaxation and search for lower states, in the DFT code, 4 runs (256 atoms): 183 to 256 s each on one H200.", "HSE06 relaxations and searches for lower states under strain of the perfect supercell, in the DFT code, 6 runs (256 atoms): 169 to 315 s each on one H200.", "HSE06 relaxations and searches for lower states under strain, in the DFT code, 3 runs (256 atoms): 690 to 975 s each on one H200.", "HSE06 relaxation and search for lower states, in the DFT code (256 atoms): 104 s on one H100.", "DD-r²SCAN relaxation and search for lower states of the perfect supercell, in the DFT code (256 atoms): 122 s on one H200.", "DD-r²SCAN relaxation and search for lower states, in the DFT code, 2 runs (256 atoms): 170 to 281 s each on one H200.", "DD-r²SCAN relaxation and search for lower states, in the DFT code (256 atoms): 136 s on one H100.", "r²SCAN relaxation and search for lower states of the perfect supercell, in the DFT code (256 atoms): 281 s on 32 vCPUs (AMD EPYC).", "r²SCAN relaxation and search for lower states, in the DFT code, 3 runs (256 atoms): 376 to 1,023 s each on 32 vCPUs (AMD EPYC)."]}